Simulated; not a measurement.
{"material": "Pm-3m ScAl₃(110) on I-43d Sc₄C₃(110)", "family": "metals on semiconductors and insulators", "design": {"substrate": "Sc4C3", "film": "ScAl3", "fit": 1}, "method": "One abrupt interface between two stoichiometric slabs in vacuum, at 0 K, with the film strained to the substrate. Indices are on the axes of each space group's standard setting. Each crystal was relaxed beforehand in r²SCAN+rVV10 in VASP. The learned potential PET-MAD ranked its faces and endings, and with D3 chose the arrangement, and but for magnetic metals and some other magnets set the film's thinning and inner displacements and each slab's far face, which DFT holds as they are. r²SCAN+rVV10 in our DFT code (PAW, 480 eV, dipole correction) relaxed up to 6 Å on each side of the interface, and the same atoms of each slab alone, for up to three pairs of endings. The values are those of the pair with the highest work of separation less the cost of its two cuts, which is the potential's less what the bare slabs gain in DFT. That pair's bare substrate is then looked up in a table, made once beforehand, of the slabs that this library's calculations relaxed for the same cut of that face. The lowest in the same cell and on the same k-mesh is taken, unless one on another mesh, or in a smaller cell that tiles this one, is clearly lower. Any with more paired anions is passed over. The table's slab is run as it stands, in this cell and on this k-mesh, and here it's 0.26 J/m² lower than the search's own. So the work of separation, the substrate's bare levels and the dipole are that slab's. The bare film is the search's own, and may not be its lowest. The field that carries the joined cell's band edges to the interface is still fitted with the search's own slab. Band edges are those of the unstrained bulk crystals in HSE06, plus any spin–orbit shift, lined up by the atoms' potentials in each slab's middle, and followed to the interface along any field there.", "check_against_measurements": {"summary": "The barriers were compared with published measurements on 249 pairs, whatever face was measured and with a pair's two barriers related by its measured gap, and were 0.45 eV off for electrons and 0.53 for holes (root mean square), with the largest misses on wide gaps. Their differences between two substrates under one metal beat predicting none, though for electrons only narrowly without the gaps of over 5 eV, but those between two metals on one substrate didn't: they were 0.44 eV off against 0.38, though 70% of those measured at 0.2 eV or more had the right sign. The works were compared with those of 62 pairs, mostly from liquid drops on ceramics or glass and then raised by 28% (the median by which the solid metals' calculated surface energies exceed their liquids' measured surface tensions), and were 0.76 J/m² too high on average, most of all on nitrides, SiC and diamond, and their differences were worse than predicting none (1.04 against 0.54 J/m²). The dipole is unchecked. Where two metals' barriers were calculated to differ by 0.65 eV or more, the measured difference was typically a third of that, so a ranking of metals is the calculation's, and may not hold in real contacts. The 25 electron barriers that were calculated at 0.6 eV or less, with 1.5 eV or more for holes, were 0.5 eV too low on average. About a fifth of the library was added after this comparison: most of its magnets, ordered alloys and semimetals, every crystal of over 24 atoms, and those with Pr, Nd or a noble gas. Eleven electron barriers with those metals, seven of them Cr's, were then 0.77 eV off, or 0.43 without Cr on BN, which was 2.2 eV too low. Three more were stopped unfinished.", "properties": {"electron barrier": {"bar": "missed, with an error in a change of substrate of 0.63 eV, against a bar of 0.40 and 1.31 for predicting no change", "least_change_taken_as_resolved": "0.65 eV"}, "hole barrier": {"bar": "missed, with an error in a change of substrate of 0.80 eV, against a bar of 0.40 and 1.71 for predicting no change", "least_change_taken_as_resolved": "0.8 eV"}}, "failed": {"a barrier's change between two metals on one substrate": "an error of 0.44 eV, against a bar of 0.40 and 0.38 for predicting no change", "work of separation": "an error in a change of 1.04 J/m², against a bar of 0.45 and 0.54 for predicting no change"}}, "known_limit": "Against measurements of liquid metals on crystals with a gap, this method's works of separation did worse than predicting no change. They are those of ideal, clean faces, and can be many times the measured ones, above all on diamond, SiC and nitrides.", "warnings": ["Nothing tests how far the two crystals would react in time, or whether this interface could be grown. Other faces, endings or oxygen contents can give very different values."], "caution": "Some of these results are doubtful; see the notes after them.", "substrate": {"formula": "Sc4C3", "space_group": "I-43d", "lattice_lengths_A": [7.194, 7.194, 7.194], "face": "(110)", "cells_in_the_ending": 1, "outer_planes_before_relaxing": "Sc, ScC at 0.6 Å, C at 1.3 Å, ScC at 2.0 Å (the cut goes through a plane of Sc₂, and leaves it partly filled, with Sc)", "on_the_relaxed_bare_face": "each element's outermost atom lies at a depth of 0.0 Å for Sc and 1.3 Å for C", "hse06_gap_eV": 0.97, "r2scan_rvv10_gap_without_spin_orbit_coupling_eV": 0.53, "spin_orbit_coupling_included": false, "bare_ionisation_energy_eV": 3.27, "bare_electron_affinity_eV": 2.31}, "film": {"formula": "ScAl3", "space_group": "Pm-3m", "lattice_lengths_A": [4.079, 4.079, 4.079], "face": "(110)", "cells_in_the_ending": 1, "outer_planes_before_relaxing": "Al₂, ScAl at 1.4 Å, Al₂ at 2.9 Å", "on_the_relaxed_bare_face": "each element's outermost atom lies at a depth of 0.0 Å for Al and 1.4 Å for Sc", "note": "The lattice lengths are the unstrained crystal's, and the bare levels the strained film's.", "bare_work_function_eV": 4.07}, "fit": "3 cells of ScAl₃(110) on 2 of Sc₄C₃(110), with [1-11] along [001], in 73.2 Å² and 174 atoms; the film is strained by +1.8% and +1.8% in the plane and −0.6% along its normal", "values": {"electron_barrier_eV": 0.91, "hole_barrier_eV": 0.06, "work_of_separation_J_per_m2": 2.51, "shortest_distance_across_A": 1.94, "interface_dipole_eV": 0.85}, "standard_errors": {"electron_barrier_eV": 0.24, "hole_barrier_eV": 0.24, "work_of_separation_J_per_m2": 0.09, "shortest_distance_across_A": 0.06, "interface_dipole_eV": 0.22}, "definitions": {"electron_barrier_eV": "The substrate's conduction edge less the Fermi level.", "hole_barrier_eV": "The Fermi level less the substrate's valence edge.", "work_of_separation_J_per_m2": "The energy to part the interface into two relaxed slabs, with the film still strained.", "shortest_distance_across_A": "The shortest distance between an atom of the substrate and one of the film.", "interface_dipole_eV": "How far joining raises the film's levels against the substrate's, from where a common vacuum level puts them.", "standard_errors": "Rough allowances for tied endings or joined cells, a field in a slab, charge in r²SCAN's bands or a semimetal's gap on the k-mesh. They aren't statistical, and leave out the method's own error."}, "search": ["the learned potential PET-MAD, with D3's dispersion, relaxed 64 placings of 4 pairs of endings, and has a work of separation of 2.91 J/m² for this one, against its own bare slabs", "Sc₄C₃ ends, before relaxing and in one cell of its face, in Sc, ScC at 0.6 Å, C at 1.3 Å, ScC at 2.0 Å (the cut goes through a plane of Sc₂, and leaves it partly filled, with Sc)", "ScAl₃ ends, before relaxing and in one cell of its face, in Al₂, ScAl at 1.4 Å, Al₂ at 2.9 Å"], "other_endings": ["with ScAl₃ ending in ScAl, Al₂ at 1.4 Å, ScAl at 2.9 Å, the search's own cells rank 0.18 J/m² behind in the same DFT, and that pair was taken no further", "with Sc₄C₃ ending in Sc, Sc at 0.5 Å, C at 1.1 Å, C at 1.8 Å (the cut goes through a plane of Sc₂, and leaves it partly filled, with Sc) and ScAl₃ ending in ScAl, Al₂ at 1.4 Å, ScAl at 2.9 Å, the search's own cells rank 0.53 J/m² behind in the same DFT, and that pair was taken no further", "another pair of endings ties with the first, in this ranking or in the potential's alone, so its values could have come first"], "bonding": "shortest distance across 1.94 Å (Al–C, the film's atom first); contacts within 1.17 times their covalent radii and 0.7 Å of both atoms' shortest: Al–C 8.2 per nm² at 1.94–2.18 Å, Al–Sc 12.3 per nm² at 2.71–3.27 Å, Sc–Sc 2.7 per nm² at 3.21–3.30 Å", "structure": {"cell_A": [[4.153, 5.874, 0.0], [-8.307, 5.874, 0.0], [0.0, 0.0, 48.0]], "symbols": "Sc Sc C C C Sc Sc Sc Sc C C C Sc Sc Sc Sc C C C Sc Sc Sc Sc C C C Sc Sc Sc Sc C C C Sc Sc Sc Sc C C C Sc Sc Sc Sc C C C Sc Sc Sc Sc C C C Sc Sc Sc Sc C C C Sc Sc Sc Sc C C C Sc Sc Sc Sc C C C Sc Sc Sc Sc C C C Sc Sc Sc Sc C C C Sc Sc Sc Sc C C C Sc Sc Sc Sc C C C Sc Sc Sc Sc C C C Sc Sc Sc Sc C C C Sc Sc Sc Sc C C C Sc Sc Sc Al Al Al Sc Al Al Al Sc Al Al Al Sc Al Al Al Sc Al Al Al Sc Al Al Al Sc Al Al Al Sc Al Al Al Sc Al Al Al Sc Al Al Al Sc Al Al Al Sc Al Al Al", "substrate_atoms": 126, "positions_from_the_learned_potential_A": [[-4.92, 8.91, 7.02], [0.65, 5.03, 7.38], [-0.82, 3.44, 7.5], [-5.89, 7.15, 8.16], [2.55, 4.55, 8.55], [-8.1, 6.02, 8.8], [-3.68, 8.94, 9.49], [1.41, 2.84, 9.38], [-4.97, 6.18, 9.94], [-0.6, 4.89, 10.27], [-0.56, 1.37, 10.58], [-5.71, 8.43, 11.32], [-4.96, 10.58, 11.49], [0.24, 3.84, 12.0], [-7.08, 6.74, 11.93], [-3.94, 7.64, 12.47], [1.56, 5.51, 12.6], [-1.56, 4.41, 13.23], [0.52, 1.84, 13.87], [2.29, 3.23, 13.99], [-5.82, 5.87, 14.51], [-2.7, 5.87, 14.51], [-0.83, 3.23, 15.02], [-4.67, 7.71, 15.14], [1.56, 4.41, 15.78], [-1.56, 5.51, 16.41], [1.25, 1.76, 16.54], [-3.94, 6.75, 17.05], [-4.98, 9.69, 17.05], [0.21, 4.7, 17.56], [-0.52, 2.57, 17.68], [-5.71, 7.34, 18.32], [2.6, 4.77, 18.96], [0.21, 0.29, 19.08], [-3.74, 8.81, 19.59], [1.45, 2.94, 19.59], [-4.98, 6.17, 20.1], [-0.52, 4.77, 20.23], [-0.52, 1.47, 20.86], [-5.71, 8.44, 21.5], [3.32, 4.7, 21.63], [0.21, 3.82, 22.14], [-7.06, 6.75, 22.14], [-3.94, 7.64, 22.65], [1.56, 5.51, 22.77], [-1.56, 4.41, 23.41], [0.52, 1.84, 24.04], [-6.02, 9.09, 24.18], [-5.83, 5.89, 24.68], [-2.71, 5.89, 24.62], [-0.83, 3.24, 25.16], [-4.66, 7.68, 25.27], [1.52, 4.35, 25.95], [-1.47, 5.47, 26.39], [1.15, 1.79, 26.78], [-3.92, 6.76, 27.17], [-4.96, 9.63, 27.29], [0.16, 4.72, 27.75], [-0.69, 2.63, 27.94], [-5.82, 7.29, 28.44], [2.33, 4.88, 28.86], [0.09, 0.19, 29.2], [1.86, 3.03, 29.94], [-2.84, 3.03, 7.02], [-5.58, 5.03, 7.38], [-2.89, 9.32, 7.5], [0.34, 7.15, 8.16], [-3.68, 4.55, 8.55], [-1.87, 6.02, 8.8], [-1.6, 3.06, 9.49], [-0.66, 8.72, 9.38], [1.26, 6.18, 9.94], [-6.83, 4.89, 10.27], [-2.64, 7.24, 10.58], [0.52, 8.43, 11.32], [-2.89, 4.7, 11.49], [-1.84, 9.71, 12.0], [-0.85, 6.74, 11.93], [-1.87, 1.76, 12.47], [-4.67, 5.51, 12.6], [-3.63, 10.28, 13.23], [-1.56, 7.71, 13.87], [-3.94, 3.23, 13.99], [0.41, 5.87, 14.51], [3.53, 5.87, 14.51], [-2.91, 9.11, 15.02], [-2.6, 1.84, 15.14], [-4.67, 4.41, 15.78], [-3.63, 11.38, 16.41], [-0.83, 7.64, 16.54], [2.29, 6.75, 17.05], [-2.91, 3.82, 17.05], [-6.02, 4.7, 17.56], [-2.6, 8.44, 17.68], [0.52, 7.34, 18.32], [-3.63, 4.77, 18.96], [-1.87, 6.17, 19.08], [-1.66, 2.94, 19.59], [-0.63, 8.81, 19.59], [1.25, 6.17, 20.1], [-2.6, 10.65, 20.23], [-2.6, 7.34, 20.86], [-3.63, 2.57, 21.5], [-2.91, 4.7, 21.63], [-1.87, 9.69, 22.14], [-0.83, 6.75, 22.14], [-1.87, 1.76, 22.65], [-4.67, 5.51, 22.77], [-3.63, 10.28, 23.41], [-1.56, 7.71, 24.04], [-3.94, 3.25, 24.14], [0.41, 5.83, 24.67], [3.54, 5.86, 24.7], [-2.92, 9.09, 25.21], [1.51, 7.73, 25.33], [-4.63, 4.47, 25.97], [-3.68, 11.38, 26.68], [-0.76, 7.62, 26.57], [2.23, 6.73, 27.23], [-2.82, 3.95, 27.13], [-5.98, 4.63, 27.75], [-2.57, 8.44, 27.55], [0.45, 7.27, 28.55], [-3.43, 5.1, 29.3], [-1.64, 7.44, 29.29], [-2.32, 2.94, 29.59], [-4.0, 7.03, 40.98], [-1.23, 8.01, 40.96], [-3.29, 9.48, 39.61], [-4.71, 4.58, 39.61], [-1.24, 8.01, 38.06], [-4.0, 7.03, 38.12], [-4.69, 4.58, 36.69], [-3.31, 9.47, 36.68], [-4.02, 7.05, 35.21], [-1.25, 8.02, 35.24], [-3.3, 9.49, 33.72], [-4.7, 4.57, 33.76], [-1.22, 7.85, 32.43], [-4.02, 7.14, 32.34], [-4.75, 4.18, 30.8], [-3.28, 9.44, 30.85], [2.92, 5.07, 40.98], [-6.77, 6.05, 40.96], [-0.52, 1.65, 39.61], [-6.1, 8.49, 39.61], [-6.77, 6.05, 38.06], [2.92, 5.08, 38.12], [-6.07, 8.5, 36.69], [-0.55, 1.64, 36.68], [2.94, 5.05, 35.24], [-6.76, 6.06, 35.2], [-0.5, 1.66, 33.92], [-6.09, 8.56, 33.68], [-6.74, 6.07, 32.33], [2.94, 5.0, 32.18], [-4.72, 6.58, 29.88], [-0.64, 1.67, 31.35], [-2.62, 3.12, 40.98], [0.15, 4.1, 40.96], [-1.91, 5.57, 39.61], [0.83, 6.54, 39.61], [0.15, 4.09, 38.06], [-2.62, 3.12, 38.12], [0.85, 6.54, 36.69], [-1.93, 5.56, 36.68], [-2.64, 3.11, 35.28], [0.16, 4.09, 35.23], [-1.97, 5.52, 33.86], [0.9, 6.52, 33.8], [0.06, 4.19, 32.38], [-2.67, 3.08, 32.45], [1.29, 6.09, 30.11], [-2.24, 5.38, 31.07]], "relaxed_positions_A": [[-4.92, 8.91, 7.02], [0.65, 5.03, 7.38], [-0.82, 3.44, 7.5], [-5.89, 7.15, 8.16], [2.55, 4.55, 8.55], [-8.1, 6.02, 8.8], [-3.68, 8.94, 9.49], [1.41, 2.84, 9.38], [-4.97, 6.18, 9.94], [-0.6, 4.89, 10.27], [-0.56, 1.37, 10.58], [-5.71, 8.43, 11.32], [-4.96, 10.58, 11.49], [0.24, 3.84, 12.0], [-7.08, 6.74, 11.93], [-3.94, 7.64, 12.47], [1.56, 5.51, 12.6], [-1.56, 4.41, 13.23], [0.52, 1.84, 13.87], [2.29, 3.23, 13.99], [-5.82, 5.87, 14.51], [-2.7, 5.87, 14.51], [-0.83, 3.23, 15.02], [-4.67, 7.71, 15.14], [1.56, 4.41, 15.78], [-1.56, 5.51, 16.41], [1.25, 1.76, 16.54], [-3.94, 6.75, 17.05], [-4.98, 9.69, 17.05], [0.21, 4.7, 17.56], [-0.52, 2.57, 17.68], [-5.71, 7.34, 18.32], [2.6, 4.77, 18.96], [0.21, 0.29, 19.08], [-3.74, 8.81, 19.59], [1.45, 2.94, 19.59], [-4.98, 6.17, 20.1], [-0.52, 4.77, 20.23], [-0.52, 1.47, 20.86], [-5.71, 8.44, 21.5], [3.32, 4.7, 21.63], [0.21, 3.82, 22.14], [-7.06, 6.75, 22.14], [-3.94, 7.64, 22.65], [1.56, 5.51, 22.77], [-1.56, 4.41, 23.41], [0.52, 1.84, 24.04], [-6.02, 9.09, 24.19], [-5.82, 5.89, 24.69], [-2.71, 5.89, 24.63], [-0.84, 3.23, 25.17], [-4.66, 7.69, 25.29], [1.53, 4.34, 25.96], [-1.47, 5.47, 26.4], [1.18, 1.82, 26.79], [-3.92, 6.77, 27.2], [-4.93, 9.65, 27.31], [0.18, 4.7, 27.75], [-0.73, 2.64, 27.86], [-5.79, 7.33, 28.48], [2.35, 4.91, 28.87], [0.12, 0.26, 29.19], [2.01, 3.08, 30.03], [-2.84, 3.03, 7.02], [-5.58, 5.03, 7.38], [-2.89, 9.32, 7.5], [0.34, 7.15, 8.16], [-3.68, 4.55, 8.55], [-1.87, 6.02, 8.8], [-1.6, 3.06, 9.49], [-0.66, 8.72, 9.38], [1.26, 6.18, 9.94], [-6.83, 4.89, 10.27], [-2.64, 7.24, 10.58], [0.52, 8.43, 11.32], [-2.89, 4.7, 11.49], [-1.84, 9.71, 12.0], [-0.85, 6.74, 11.93], [-1.87, 1.76, 12.47], [-4.67, 5.51, 12.6], [-3.63, 10.28, 13.23], [-1.56, 7.71, 13.87], [-3.94, 3.23, 13.99], [0.41, 5.87, 14.51], [3.53, 5.87, 14.51], [-2.91, 9.11, 15.02], [-2.6, 1.84, 15.14], [-4.67, 4.41, 15.78], [-3.63, 11.38, 16.41], [-0.83, 7.64, 16.54], [2.29, 6.75, 17.05], [-2.91, 3.82, 17.05], [-6.02, 4.7, 17.56], [-2.6, 8.44, 17.68], [0.52, 7.34, 18.32], [-3.63, 4.77, 18.96], [-1.87, 6.17, 19.08], [-1.66, 2.94, 19.59], [-0.63, 8.81, 19.59], [1.25, 6.17, 20.1], [-2.6, 10.65, 20.23], [-2.6, 7.34, 20.86], [-3.63, 2.57, 21.5], [-2.91, 4.7, 21.63], [-1.87, 9.69, 22.14], [-0.83, 6.75, 22.14], [-1.87, 1.76, 22.65], [-4.67, 5.51, 22.77], [-3.63, 10.28, 23.41], [-1.56, 7.71, 24.04], [-3.95, 3.24, 24.14], [0.42, 5.82, 24.67], [3.55, 5.86, 24.7], [-2.92, 9.09, 25.2], [1.52, 7.71, 25.3], [-4.64, 4.45, 25.98], [-3.66, 11.41, 26.69], [-0.76, 7.61, 26.57], [2.23, 6.73, 27.21], [-2.83, 3.94, 27.13], [-5.98, 4.62, 27.74], [-2.56, 8.44, 27.58], [0.48, 7.3, 28.54], [-3.48, 5.05, 29.32], [-1.58, 7.48, 29.32], [-2.26, 2.92, 29.58], [-4.03, 7.04, 41.05], [-1.26, 8.02, 41.03], [-3.32, 9.49, 39.68], [-4.74, 4.59, 39.68], [-1.26, 8.02, 38.13], [-4.03, 7.04, 38.19], [-4.72, 4.59, 36.75], [-3.34, 9.48, 36.75], [-4.04, 7.06, 35.25], [-1.27, 8.03, 35.31], [-3.32, 9.53, 33.8], [-4.7, 4.58, 33.81], [-1.24, 7.88, 32.49], [-4.04, 7.2, 32.36], [-4.71, 4.12, 30.82], [-3.26, 9.49, 30.91], [2.89, 5.08, 41.05], [-6.8, 6.06, 41.03], [-0.55, 1.66, 39.68], [-6.12, 8.5, 39.68], [-6.8, 6.06, 38.13], [2.89, 5.09, 38.19], [-6.1, 8.51, 36.75], [-0.57, 1.65, 36.75], [2.9, 5.08, 35.3], [-6.78, 6.05, 35.26], [-0.52, 1.68, 33.96], [-6.1, 8.57, 33.76], [-6.72, 6.09, 32.36], [2.92, 5.06, 32.32], [-4.77, 6.53, 29.92], [-0.62, 1.68, 31.38], [-2.65, 3.13, 41.05], [0.12, 4.11, 41.03], [-1.94, 5.58, 39.68], [0.8, 6.55, 39.68], [0.12, 4.1, 38.13], [-2.65, 3.13, 38.19], [0.82, 6.55, 36.75], [-1.96, 5.57, 36.75], [-2.66, 3.12, 35.33], [0.14, 4.11, 35.29], [-1.99, 5.53, 33.91], [0.86, 6.53, 33.87], [0.05, 4.21, 32.43], [-2.66, 3.08, 32.5], [1.32, 6.09, 30.12], [-2.24, 5.4, 31.07]], "largest_force_eV_per_A": 0.031}, "notes_on_the_results": {"warnings": ["Alone, the slab of Sc₄C₃ has states deep in its gap, as a face that isn't fully reconstructed does. Its bare levels, the dipole and the work may therefore be far from a real surface's, and so may the line-up where the crystals hardly bond.", "The Fermi level has reached r²SCAN's own valence band, whose carriers hold it back, so the barriers are less sure. The edges are read just behind the relaxed atoms.", "The joined cell has rearranged, moving an atom of Sc in Sc₄C₃ by 2.6 Å and an atom of Al in ScAl₃ by 2.6 Å, and another search could end elsewhere.", "Alone, the slab of Sc₄C₃ has rearranged, moving an atom of C by 2.7 Å. Its bare levels are that slab's, and the work is measured against it.", "The method joins the film to the table's slab again only where under 0.5 J/m² of work is left, so this joined cell is the search's own, and may not be the lowest. A lower one would have a higher work, and could have another line-up and dipole.", "The comparison with measurements had each search's own bare slabs and joined cell, so it doesn't test a work that is found this way."]}, "run_times": ["structure search with the learned potential PET-MAD and D3 (174 atoms): 449 s on 16 vCPUs (Intel Xeon).", "r²SCAN+rVV10 potentials and edges of a bulk crystal in our DFT code (14 atoms): 11 s on 16 vCPUs (Intel Xeon).", "HSE06 band edges of a bulk crystal in our DFT code (14 atoms): 14 s on 16 vCPUs (AMD EPYC).", "r²SCAN+rVV10 relaxation of a slab in our DFT code, 5 runs (48 to 174 atoms): 24 to 1,263 s each on 16 vCPUs (AMD EPYC, Intel Xeon).", "r²SCAN+rVV10 single point of a slab in our DFT code, 2 runs (174 atoms): 234 to 361 s each on 60 vCPUs (Intel Xeon).", "r²SCAN+rVV10 single point of a slab in our DFT code, 3 runs (48 to 126 atoms): 49 to 198 s each on 16 vCPUs (AMD EPYC, Intel Xeon).", "r²SCAN+rVV10 relaxation of a slab in our DFT code, 2 runs (126 to 174 atoms): 979 to 2,194 s each on 16 vCPUs (Intel Xeon).", "r²SCAN+rVV10 single point of a slab in our DFT code (174 atoms): 1,355 s on 60 vCPUs (AMD EPYC).", "r²SCAN+rVV10 single point of a slab in our DFT code (126 atoms): 1,843 s on 16 vCPUs (Intel Xeon).", "r²SCAN+rVV10 single point of the table's slab in our DFT code (126 atoms): 1,120 s on 16 vCPUs (AMD EPYC).", "HSE06 band edges of Sc₄C₃, at listed points and over the zone, in our DFT code (14 atoms): 19 s on 16 vCPUs (Intel Xeon)."]}